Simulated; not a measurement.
{"series": "Selective deposition: HfCpCl₃ [trichloro(cyclopentadienyl)hafnium] on a layer of each inhibitor on bare Ru(0001)", "what_changes": "the inhibitor", "about": "These values are gathered from the members' own records, and the series may have further members that aren't given here. A pair of members is compared in the methods that have both. The methods disagree on it if two put it in opposite orders, each by more than any stated margin, and it's otherwise too close to tell if one is within that margin. Signs are counted likewise. A percentage is null where the mean size is within the margin. Agreement between methods doesn't show that they're right.", "quantities": [{"quantity": "the whole precursor's adsorption energy on the full layer, in eV", "methods_and_checks": ["Plane-wave PAW DFT on slabs in the DFT code. Learned potentials proposed the structures, r²SCAN+rVV10 converged them, and any other method is a single point on those. Energies have no zero-point terms. Each member has the fastest of its searched reactions, by transition-state theory at 250 °C and 10 Pa, so the sort can change along the series. A product can fall back until its by-product leaves, or until a further step uses it up, which is assumed to take a second. An H atom that splits off an arriving molecule on a metal is assumed not to return. The layer is one packing in a small periodic cell, on an ideal slab, and a missing molecule repeats in every cell. A real layer has a range of gaps, and boundaries and dirt, and can spread aside to make room. A co-reactant can also change it, as by hydrolysing a silane's remaining ligands. So these numbers don't say whether a real film grows. No barrier in a layer has been checked against a measurement. Forty cases on layers were searched again, from another seed and with twice the effort. In r²SCAN+rVV10, 76 bound states moved by 0.06 eV on average (5% of the binding), and three were lower by 0.2 to 0.9 eV. 126 reactions' tops moved by 0.15 eV (13% of their mean distance from the gas's level): 12 were lower by 0.2 to 1.3 eV, and 14 higher by 0.2 to 1.0. So the fastest rate at 250 °C moved over a hundredfold on 17 of 75 faces. Both searches share their potentials and their rules for sites, and can miss the same path. These are calculated steps on ideal slabs, and no forecast of whether or where a film grows, even where the methods agree. A rule that we built on such steps called 22 of 50 published cases of selective deposition rightly (44%), where always saying “no selectivity” gets 25."], "members": [{"member": "AcOH [acetic acid]", "r²SCAN+rVV10": -0.46, "rev-vdW-DF2": -0.37, "optB88-vdW": -0.56}, {"member": "Hacac [acetylacetone (enol)]", "r²SCAN+rVV10": -0.76, "rev-vdW-DF2": -0.64, "optB88-vdW": -0.86}, {"member": "SiMe₂(NMe₂)₂ [bis(dimethylamino)dimethylsilane]", "r²SCAN+rVV10": -0.6, "rev-vdW-DF2": -0.52, "optB88-vdW": -0.74}, {"member": "SiMe₃(NMe₂) [(dimethylamino)trimethylsilane]", "note": "It binds more strongly beyond a barrier to its entry.", "r²SCAN+rVV10": -0.5, "rev-vdW-DF2": -0.45, "optB88-vdW": -0.64}, {"member": "aniline", "r²SCAN+rVV10": -2.57, "rev-vdW-DF2": -2.15, "optB88-vdW": -2.17}]}, {"quantity": "the energy of the fastest reaction's top on the full layer, from the reactants, in eV", "methods_and_checks": ["Plane-wave PAW DFT on slabs in the DFT code. Learned potentials proposed the structures, r²SCAN+rVV10 converged them, and any other method is a single point on those. Energies have no zero-point terms. Each member has the fastest of its searched reactions, by transition-state theory at 250 °C and 10 Pa, so the sort can change along the series. A product can fall back until its by-product leaves, or until a further step uses it up, which is assumed to take a second. An H atom that splits off an arriving molecule on a metal is assumed not to return. The layer is one packing in a small periodic cell, on an ideal slab, and a missing molecule repeats in every cell. A real layer has a range of gaps, and boundaries and dirt, and can spread aside to make room. A co-reactant can also change it, as by hydrolysing a silane's remaining ligands. So these numbers don't say whether a real film grows. No barrier in a layer has been checked against a measurement. Forty cases on layers were searched again, from another seed and with twice the effort. In r²SCAN+rVV10, 76 bound states moved by 0.06 eV on average (5% of the binding), and three were lower by 0.2 to 0.9 eV. 126 reactions' tops moved by 0.15 eV (13% of their mean distance from the gas's level): 12 were lower by 0.2 to 1.3 eV, and 14 higher by 0.2 to 1.0. So the fastest rate at 250 °C moved over a hundredfold on 17 of 75 faces. Both searches share their potentials and their rules for sites, and can miss the same path. These are calculated steps on ideal slabs, and no forecast of whether or where a film grows, even where the methods agree. A rule that we built on such steps called 22 of 50 published cases of selective deposition rightly (44%), where always saying “no selectivity” gets 25."], "members": [{"member": "AcOH [acetic acid]", "note": "[C₂H₃O₂]* + HfCpCl₃ → Cl* + [C₂H₃O₂]Hf(C₅H₅)Cl₂*, where the inhibitor's group is in square brackets. Its product has no bond to the surface, and may desorb.", "r²SCAN+rVV10": 1.92, "rev-vdW-DF2": 2.17, "optB88-vdW": 1.88}, {"member": "Hacac [acetylacetone (enol)]", "note": "HfCpCl₃ → C₅H₄Cl₃Hf* + H*, by C–H scission. Somewhere on its path inhibitors have moved across the face, with no barrier calculated for that.", "r²SCAN+rVV10": -0.34, "rev-vdW-DF2": 0.13, "optB88-vdW": 0.08}, {"member": "SiMe₂(NMe₂)₂ [bis(dimethylamino)dimethylsilane]", "note": "HfCpCl₃ → C₅H₄Cl₃Hf* + H*, by C–H scission. Somewhere on its path inhibitors have moved across the face, with no barrier calculated for that.", "r²SCAN+rVV10": 0.5, "rev-vdW-DF2": 0.83, "optB88-vdW": 0.81}, {"member": "SiMe₃(NMe₂) [(dimethylamino)trimethylsilane]", "note": "HfCpCl₃ → Hf(C₅H₅)Cl₂* + Cl*. Its top is a constrained structure, and no saddle. Somewhere on its path inhibitors have moved across the face, with no barrier calculated for that.", "r²SCAN+rVV10": -0.09, "rev-vdW-DF2": 0.07, "optB88-vdW": -0.28}, {"member": "aniline", "note": "HfCpCl₃ → C₅H₄Cl₃Hf* + H*, by C–H scission.", "r²SCAN+rVV10": -1.44, "rev-vdW-DF2": -1.02, "optB88-vdW": -0.91}]}, {"quantity": "the whole precursor's adsorption energy on the layer with one molecule missing, in eV", "methods_and_checks": ["Plane-wave PAW DFT on slabs in the DFT code. Learned potentials proposed the structures, r²SCAN+rVV10 converged them, and any other method is a single point on those. Energies have no zero-point terms. Each member has the fastest of its searched reactions, by transition-state theory at 250 °C and 10 Pa, so the sort can change along the series. A product can fall back until its by-product leaves, or until a further step uses it up, which is assumed to take a second. An H atom that splits off an arriving molecule on a metal is assumed not to return. The layer is one packing in a small periodic cell, on an ideal slab, and a missing molecule repeats in every cell. A real layer has a range of gaps, and boundaries and dirt, and can spread aside to make room. A co-reactant can also change it, as by hydrolysing a silane's remaining ligands. So these numbers don't say whether a real film grows. No barrier in a layer has been checked against a measurement. Forty cases on layers were searched again, from another seed and with twice the effort. In r²SCAN+rVV10, 76 bound states moved by 0.06 eV on average (5% of the binding), and three were lower by 0.2 to 0.9 eV. 126 reactions' tops moved by 0.15 eV (13% of their mean distance from the gas's level): 12 were lower by 0.2 to 1.3 eV, and 14 higher by 0.2 to 1.0. So the fastest rate at 250 °C moved over a hundredfold on 17 of 75 faces. Both searches share their potentials and their rules for sites, and can miss the same path. These are calculated steps on ideal slabs, and no forecast of whether or where a film grows, even where the methods agree. A rule that we built on such steps called 22 of 50 published cases of selective deposition rightly (44%), where always saying “no selectivity” gets 25."], "members": [{"member": "AcOH [acetic acid]", "r²SCAN+rVV10": -0.44, "rev-vdW-DF2": -0.34, "optB88-vdW": -0.57}, {"member": "Hacac [acetylacetone (enol)]", "r²SCAN+rVV10": -1.38, "rev-vdW-DF2": -1.08, "optB88-vdW": -1.24}, {"member": "SiMe₂(NMe₂)₂ [bis(dimethylamino)dimethylsilane]", "r²SCAN+rVV10": -2.49, "rev-vdW-DF2": -1.99, "optB88-vdW": -2.01}, {"member": "SiMe₃(NMe₂) [(dimethylamino)trimethylsilane]", "r²SCAN+rVV10": -2.84, "rev-vdW-DF2": -2.38, "optB88-vdW": -2.46}, {"member": "aniline", "r²SCAN+rVV10": -2.68, "rev-vdW-DF2": -2.19, "optB88-vdW": -2.17}]}, {"quantity": "the energy of the fastest reaction's top on the layer with one molecule missing, from the reactants, in eV", "methods_and_checks": ["Plane-wave PAW DFT on slabs in the DFT code. Learned potentials proposed the structures, r²SCAN+rVV10 converged them, and any other method is a single point on those. Energies have no zero-point terms. Each member has the fastest of its searched reactions, by transition-state theory at 250 °C and 10 Pa, so the sort can change along the series. A product can fall back until its by-product leaves, or until a further step uses it up, which is assumed to take a second. An H atom that splits off an arriving molecule on a metal is assumed not to return. The layer is one packing in a small periodic cell, on an ideal slab, and a missing molecule repeats in every cell. A real layer has a range of gaps, and boundaries and dirt, and can spread aside to make room. A co-reactant can also change it, as by hydrolysing a silane's remaining ligands. So these numbers don't say whether a real film grows. No barrier in a layer has been checked against a measurement. Forty cases on layers were searched again, from another seed and with twice the effort. In r²SCAN+rVV10, 76 bound states moved by 0.06 eV on average (5% of the binding), and three were lower by 0.2 to 0.9 eV. 126 reactions' tops moved by 0.15 eV (13% of their mean distance from the gas's level): 12 were lower by 0.2 to 1.3 eV, and 14 higher by 0.2 to 1.0. So the fastest rate at 250 °C moved over a hundredfold on 17 of 75 faces. Both searches share their potentials and their rules for sites, and can miss the same path. These are calculated steps on ideal slabs, and no forecast of whether or where a film grows, even where the methods agree. A rule that we built on such steps called 22 of 50 published cases of selective deposition rightly (44%), where always saying “no selectivity” gets 25."], "members": [{"member": "AcOH [acetic acid]", "note": "[C₂H₃O₂]* + HfCpCl₃ → Cl* + [C₂H₃O₂]Hf(C₅H₅)Cl₂*, where the inhibitor's group is in square brackets.", "r²SCAN+rVV10": 0.32, "rev-vdW-DF2": 0.66, "optB88-vdW": 0.36}, {"member": "Hacac [acetylacetone (enol)]", "note": "HfCpCl₃ → Hf(C₅H₅)Cl₂* + Cl*. Somewhere on its path inhibitors have moved across the face, with no barrier calculated for that.", "r²SCAN+rVV10": -1.03, "rev-vdW-DF2": -0.79, "optB88-vdW": -0.96}, {"member": "SiMe₂(NMe₂)₂ [bis(dimethylamino)dimethylsilane]", "note": "HfCpCl₃ → Hf(C₅H₅)Cl₂* + Cl*.", "r²SCAN+rVV10": -2.27, "rev-vdW-DF2": -1.79, "optB88-vdW": -1.87}, {"member": "SiMe₃(NMe₂) [(dimethylamino)trimethylsilane]", "note": "HfCpCl₃ → Hf(C₅H₅)Cl₂* + Cl*.", "r²SCAN+rVV10": -2.69, "rev-vdW-DF2": -2.22, "optB88-vdW": -2.26}, {"member": "aniline", "note": "HfCpCl₃ → Hf(C₅H₅)Cl₂* + Cl*.", "r²SCAN+rVV10": -2.73, "rev-vdW-DF2": -2.24, "optB88-vdW": -2.27}]}]}